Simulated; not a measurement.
{"series": "Pairs of an interstitial O with a defect on a site of Zr in monoclinic ZrO2, at the charge -2", "what_changes": "the partner", "about": "These values are gathered from the members' own records, and the series may have further members that aren't given here. A pair of members is compared in the methods that have both. The methods disagree on it if two put it in opposite orders, each by more than any stated margin, and it's otherwise too close to tell if one is within that margin. Signs are counted likewise. A percentage is null where the mean size is within the margin. Agreement between methods doesn't show that they're right.", "quantities": [{"quantity": "the relaxation volume with the Fermi level tied to the valence band's edge, in Å³", "methods_and_checks": ["Plane-wave PAW DFT, from supercells' stresses, with each method on its own lattice. Against measurements, and as a share of their mean size, HSE06 missed the volumes of 12 dopants in Si, Ge, GaAs and diamond by 20% on average, the pressure shifts of 16 levels in Si, Ge, GaAs and InP by 19%, and the traceless dipoles of 6 defects in Si and diamond by 26%, with every clear sign right. Most of those levels' shifts are largely the band's own. No other host was checked, and so no oxide or nitride."], "members": [{"member": "Ge on a site of Zr", "HSE06": -1.0, "DD-r²SCAN": 1.0, "r²SCAN": 1.5}, {"member": "Nb on a site of Zr", "HSE06": -1.0, "DD-r²SCAN": 1.3, "r²SCAN": 1.6}, {"member": "Si on a site of Zr", "HSE06": -3.5, "DD-r²SCAN": -2.1, "r²SCAN": -1.8}, {"member": "Ti on a site of Zr", "HSE06": -3.5, "DD-r²SCAN": -2.1, "r²SCAN": -1.6}], "agreement": {"margin": 0.7, "all methods": {"on_each_member's_sign": {"agree": 2, "disagree": 2}, "on_each_pair's_order": {"agree": 4, "disagree": 0, "too_close_to_tell": 2}}, "DD-r²SCAN against HSE06": {"on_each_member's_sign": {"agree": 2, "disagree": 2}, "on_each_pair's_order": {"agree": 4, "disagree": 0, "too_close_to_tell": 2}, "mean_difference": 1.77, "mean_absolute_difference_as_percent_of_the_mean_size": 78.9, "mean_absolute_difference_in_changes_between_members_as_percent_of_their_mean_size": 33.0}, "r²SCAN against HSE06": {"on_each_member's_sign": {"agree": 2, "disagree": 2}, "on_each_pair's_order": {"agree": 4, "disagree": 0, "too_close_to_tell": 2}, "mean_difference": 2.17, "mean_absolute_difference_as_percent_of_the_mean_size": 96.7, "mean_absolute_difference_in_changes_between_members_as_percent_of_their_mean_size": 33.0}}}]}